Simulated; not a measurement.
{"material": "I-42m Ag₂ZnSnS₄(103) on P2₁/m TiS₃(101)", "family": "junctions of semiconductors and insulators", "design": {"substrate": "TiS3", "film": "Ag2ZnSnS4", "fit": 1}, "method": "One abrupt interface between two stoichiometric slabs in vacuum, at 0 K, with the film strained to the substrate. Indices are on the axes of each space group's standard setting. Each crystal was relaxed beforehand in r²SCAN+rVV10 in VASP. The learned potential PET-MAD ranked its faces and endings, and with D3 chose the arrangement, and but for magnetic metals and some other magnets set the film's thinning and inner displacements and each slab's far face, which DFT holds as they are. r²SCAN+rVV10 in our DFT code (PAW, 480 eV, dipole correction) relaxed up to 6 Å on each side of the interface, and the same atoms of each slab alone, for up to three pairs of endings. The values are those of the pair with the highest work of separation less the cost of its two cuts, which is the potential's less what the bare slabs gain in DFT. Band edges are those of the unstrained bulk crystals in HSE06, plus any spin–orbit shift from r²SCAN in VASP, lined up by the atoms' potentials in each slab's middle, and followed to the interface along any field there.", "check_against_measurements": {"summary": "The valence offsets were compared with published measurements on 103 pairs, whatever face was measured, and the conduction offsets on 40, many of them derived from measured gaps. They were 0.91 and 0.93 eV off (root mean square). Half of the valence offsets were within 0.38 eV, but 19 missed by over 1 eV, and the worst by 3.9 eV. Sorted afterwards, those with a face that is said to be made neutral by a partly filled plane, or with a warning of a field, did no better than predicting no change, and those with a gap of over 6 eV were about 1.2 eV off. The work and the dipole are unchecked. About a fifth of the library was added after this comparison: most of its magnets, ordered alloys and semimetals, every crystal of over 24 atoms, and those with Pr, Nd or a noble gas.", "properties": {"valence offset": {"bar": "missed, with a mean error in a change of 0.92 eV, against a bar of 0.35 and 1.76 for predicting no change", "least_change_taken_as_resolved": "0.95 eV"}, "conduction offset": {"bar": "missed, with a mean error in a change of 0.70 eV, against a bar of 0.35 and 1.42 for predicting no change", "least_change_taken_as_resolved": "0.95 eV"}}}, "known_limit": "Our DFT code often warns that a k-mesh, which is shifted off Γ, lacks the crystal's symmetry. For 107 bulk crystals with that warning, the HSE06 gaps were within 0.1 eV of VASP's. Its effect on the slabs is untested.", "warnings": ["Nothing tests how far the two crystals would react in time, or whether this interface could be grown. Other faces, endings or oxygen contents can give very different values."], "caution": "Some of these results are doubtful; see the notes after them.", "substrate": {"formula": "TiS3", "space_group": "P2_1/m", "lattice_lengths_A": [4.988, 3.403, 8.81], "face": "(101)", "cells_in_the_ending": 1, "outer_planes_before_relaxing": "S₂, TiS at 1.2 Å, TiS at 1.7 Å, S₂ at 2.8 Å", "on_the_relaxed_bare_face": "each element's outermost atom lies at a depth of 0.0 Å for S and 1.3 Å for Ti", "hse06_gap_eV": 1.09, "r2scan_rvv10_gap_without_spin_orbit_coupling_eV": 0.49, "spin_orbit_coupling_included": false, "bare_ionisation_energy_eV": 5.76, "bare_electron_affinity_eV": 4.68}, "film": {"formula": "Ag2ZnSnS4", "space_group": "I-42m", "lattice_lengths_A": [5.451, 5.451, 12.152], "face": "(103)", "cells_in_the_ending": 1, "outer_planes_before_relaxing": "SnS, S at 0.6 Å, Ag at 1.1 Å, S at 1.6 Å", "on_the_relaxed_bare_face": "each element's outermost atom lies at a depth of 0.0 Å for S, 0.9 Å for Sn, 1.6 Å for Ag and 1.9 Å for Zn", "note": "The lattice lengths are the unstrained crystal's, and the bare levels the strained film's.", "hse06_gap_eV": 1.32, "r2scan_rvv10_gap_without_spin_orbit_coupling_eV": 0.64, "spin_orbit_coupling_included": true, "bare_ionisation_energy_eV": 6.15, "bare_electron_affinity_eV": 4.83}, "fit": "2 cells of Ag₂ZnSnS₄(103) on 3 of TiS₃(101), with [3-1-1] along [010], in 108.9 Å² and 256 atoms; the film is strained by +3.0% and −4.8% in the plane and +0.5% along its normal", "values": {"valence_offset_eV": 0.03, "conduction_offset_eV": 0.27, "work_of_separation_J_per_m2": 0.37, "shortest_distance_across_A": 2.49, "interface_dipole_eV": 0.42, "alignment": "between types I and II, as the two valence edges are nearly level"}, "standard_errors": {}, "definitions": {"valence_offset_eV": "The film's valence edge less the substrate's.", "conduction_offset_eV": "The film's conduction edge less the substrate's.", "work_of_separation_J_per_m2": "The energy to part the interface into two relaxed slabs, with the film still strained.", "shortest_distance_across_A": "The shortest distance between an atom of the substrate and one of the film.", "interface_dipole_eV": "How far joining raises the film's levels against the substrate's, from where a common vacuum level puts them."}, "search": ["the learned potential PET-MAD, with D3's dispersion, relaxed 64 placings of 4 pairs of endings, and has a work of separation of 0.35 J/m² for this one", "TiS₃ ends, before relaxing and in one cell of its face, in S₂, TiS at 1.2 Å, TiS at 1.7 Å, S₂ at 2.8 Å", "Ag₂ZnSnS₄ ends, before relaxing and in one cell of its face, in SnS, S at 0.6 Å, Ag at 1.1 Å, S at 1.6 Å"], "other_endings": ["in the same DFT with Ag₂ZnSnS₄ ending in Ag, S at 0.5 Å, Zn at 0.8 Å, S at 1.1 Å, which ranks 0.03 J/m² behind: valence offset +0.13 eV, conduction offset +0.37 eV, dipole +0.42 eV and work of separation 0.34 J/m², with a bare ionisation energy of 6.05 eV for Ag₂ZnSnS₄ and Ag–S nearest across (its joined cell's furthest atom, of Ag, moved 0.76 Å)", "in the same DFT with TiS₃ ending in S, TiS at 1.7 Å, S at 2.7 Å (the cut goes through a plane of S₂, and leaves it partly filled, with S) and Ag₂ZnSnS₄ ending in Ag, S at 0.5 Å, Zn at 0.8 Å, S at 1.1 Å, which ranks 0.19 J/m² behind: valence offset −0.10 eV, conduction offset +0.14 eV, dipole +0.29 eV and work of separation 0.24 J/m², with a bare ionisation energy of 5.66 eV for TiS₃, a bare ionisation energy of 6.05 eV for Ag₂ZnSnS₄ and Ag–S nearest across (its joined cell's furthest atom, of Ag, moved 1.08 Å)"], "bonding": "shortest distance across 2.49 Å (Sn–S, the film's atom first); contacts within 1.17 times their covalent radii and 0.7 Å of both atoms' shortest: Sn–S 0.9 per nm² at 2.49 Å, Ag–S 0.9 per nm² at 2.62 Å, S–Ti 1.8 per nm² at 2.66–3.01 Å", "structure": {"cell_A": [[-10.209, 0.0, 0.0], [-3.403, -10.67, 0.0], [0.0, 0.0, 60.48]], "symbols": "S S Ti S S Ti S S S S Ti S S Ti S S S S Ti S S Ti S S S S Ti S S Ti S S S S Ti S S Ti S S S S Ti S S Ti S S S S Ti S S Ti S S S S Ti S S Ti S S S S Ti S S Ti S S S S Ti S S Ti S S S S Ti S S Ti S S S S Ti S S Ti S S S S Ti S S Ti S S S S Ti S S Ti S S S S Ti S S Ti S S S S Ti S S Ti S S S S Ti S S Ti S S S S Ti S S Ti S S Ag S Zn S Ag S Sn S Ag S Zn S Ag S Sn S Ag S Zn S Ag S Sn S Ag S Zn S Ag S Sn S Ag S Zn S Ag S Sn S Ag S Zn S Ag S Sn S Ag S Zn S Ag S Sn S Ag S Zn S Ag S Sn S Ag S Zn S Ag S Sn S Ag S Zn S Ag S Sn S Ag S Zn S Ag S Sn S Ag S Zn S Ag S Sn S Ag S Zn S Ag S Sn S Ag S Zn S Ag S Sn S", "substrate_atoms": 144, "positions_from_the_learned_potential_A": [[-9.36, -2.65, 6.86], [-7.65, -10.59, 7.07], [-9.36, -9.33, 8.19], [-7.65, -7.5, 7.89], [-9.36, -3.88, 8.49], [-7.65, -2.06, 8.57], [-9.36, -0.66, 9.65], [-7.65, -8.41, 9.74], [-9.36, -5.54, 10.98], [-7.65, -2.77, 11.16], [-9.36, -1.31, 12.16], [-7.66, -10.16, 12.2], [-9.36, -6.75, 12.62], [-7.66, -4.93, 12.67], [-9.36, -3.48, 13.69], [-7.66, -0.68, 13.85], [-9.36, -8.42, 15.06], [-7.66, -5.63, 15.22], [-9.36, -4.17, 16.24], [-7.66, -2.36, 16.29], [-9.36, -9.61, 16.7], [-7.66, -7.79, 16.75], [-9.36, -6.34, 17.77], [-7.66, -3.54, 17.93], [-9.36, -0.62, 19.14], [-7.66, -8.49, 19.31], [-9.36, -7.04, 20.32], [-7.66, -5.22, 20.37], [-9.36, -1.8, 20.79], [-7.66, -10.66, 20.84], [-9.36, -9.2, 21.85], [-7.66, -6.41, 22.02], [-9.36, -3.48, 23.23], [-7.66, -0.68, 23.39], [-9.36, -9.9, 24.41], [-7.66, -8.08, 24.46], [-9.36, -4.67, 24.87], [-7.66, -2.85, 24.92], [-9.36, -1.39, 25.92], [-7.65, -9.28, 26.1], [-9.38, -6.5, 27.53], [-7.67, -3.51, 27.42], [-9.35, -2.05, 28.48], [-7.65, -0.23, 28.56], [-9.28, -7.3, 29.42], [-7.62, -5.47, 28.96], [-9.31, -4.11, 30.06], [-7.63, -1.5, 30.15], [-5.95, -2.65, 6.86], [-4.25, -10.59, 7.07], [-5.95, -9.33, 8.19], [-4.25, -7.5, 7.89], [-5.95, -3.88, 8.49], [-4.25, -2.06, 8.57], [-5.95, -0.66, 9.65], [-4.25, -8.41, 9.74], [-5.96, -5.54, 10.98], [-4.25, -2.77, 11.16], [-5.96, -1.31, 12.16], [-4.25, -10.16, 12.2], [-5.96, -6.75, 12.62], [-4.25, -4.93, 12.67], [-5.96, -3.48, 13.69], [-4.25, -0.68, 13.85], [-5.96, -8.42, 15.06], [-4.25, -5.63, 15.22], [-5.96, -4.17, 16.24], [-4.25, -2.36, 16.29], [-5.96, -9.61, 16.7], [-4.25, -7.79, 16.75], [-5.96, -6.34, 17.77], [-4.25, -3.54, 17.93], [-5.96, -0.62, 19.14], [-4.25, -8.49, 19.31], [-5.96, -7.04, 20.32], [-4.25, -5.22, 20.37], [-5.96, -1.8, 20.79], [-4.25, -10.66, 20.84], [-5.96, -9.2, 21.85], [-4.25, -6.41, 22.02], [-5.96, -3.48, 23.23], [-4.25, -0.68, 23.39], [-5.96, -9.9, 24.41], [-4.25, -8.08, 24.46], [-5.96, -4.67, 24.87], [-4.25, -2.85, 24.92], [-5.95, -1.39, 25.91], [-4.25, -9.28, 26.1], [-5.92, -6.38, 27.42], [-4.25, -3.52, 27.46], [-5.97, -2.06, 28.45], [-4.26, -0.22, 28.51], [-6.03, -7.38, 29.21], [-4.31, -5.6, 29.08], [-5.99, -4.13, 30.03], [-4.28, -1.44, 30.13], [-2.55, -2.65, 6.86], [-11.06, -10.59, 7.07], [-12.76, -9.33, 8.19], [-11.05, -7.5, 7.89], [-2.55, -3.88, 8.49], [-0.85, -2.06, 8.57], [-2.55, -0.66, 9.65], [-11.05, -8.41, 9.74], [-2.55, -5.54, 10.98], [-11.06, -2.77, 11.16], [-2.55, -1.31, 12.16], [-11.06, -10.16, 12.2], [-2.55, -6.75, 12.62], [-11.06, -4.93, 12.67], [-2.55, -3.48, 13.69], [-0.85, -0.68, 13.85], [-12.76, -8.42, 15.06], [-11.06, -5.63, 15.22], [-2.55, -4.17, 16.24], [-0.85, -2.36, 16.29], [-12.76, -9.61, 16.7], [-11.06, -7.79, 16.75], [-2.55, -6.34, 17.77], [-11.06, -3.54, 17.93], [-2.55, -0.62, 19.14], [-11.06, -8.49, 19.31], [-2.55, -7.04, 20.32], [-11.06, -5.22, 20.37], [-2.55, -1.8, 20.79], [-11.06, -10.66, 20.84], [-12.76, -9.2, 21.85], [-11.06, -6.41, 22.02], [-2.55, -3.48, 23.23], [-0.85, -0.68, 23.39], [-12.76, -9.9, 24.41], [-11.06, -8.08, 24.46], [-2.55, -4.67, 24.87], [-11.06, -2.85, 24.92], [-2.55, -1.39, 25.92], [-11.06, -9.29, 26.1], [-2.55, -6.37, 27.51], [-11.04, -3.52, 27.47], [-2.55, -2.0, 28.44], [-0.83, -0.21, 28.56], [-2.5, -7.37, 29.28], [-11.0, -5.58, 29.09], [-2.56, -4.07, 29.92], [-0.87, -1.48, 30.14], [-5.51, -0.06, 52.96], [-7.48, -1.13, 53.62], [-10.54, -4.74, 52.79], [-2.44, -5.04, 53.3], [-3.13, -3.3, 51.88], [-7.51, -9.37, 51.68], [-7.5, -2.32, 51.49], [-11.51, -8.41, 51.32], [-0.8, -0.72, 51.0], [-3.15, -1.79, 50.05], [-4.71, -0.1, 49.87], [-6.88, -0.91, 49.6], [-11.84, -9.58, 49.12], [-2.17, -5.27, 48.53], [-3.57, -3.33, 48.24], [-7.52, -9.54, 47.98], [-7.24, -2.19, 47.43], [-11.25, -8.43, 46.94], [-0.7, -1.24, 46.62], [-2.87, -2.05, 46.3], [-4.4, -0.1, 45.8], [-6.66, -1.08, 45.26], [-11.47, -9.81, 44.97], [-1.8, -5.35, 44.71], [-3.22, -3.33, 44.17], [-7.23, -9.57, 43.67], [-6.89, -2.39, 43.35], [-10.76, -8.53, 43.03], [-10.59, -1.25, 42.53], [-2.64, -2.22, 42.0], [-4.04, -0.29, 41.7], [-6.29, -1.17, 41.44], [-11.11, -9.81, 40.9], [-11.72, -5.38, 40.4], [-2.87, -3.53, 40.08], [-5.04, -4.35, 39.77], [-6.57, -2.39, 39.26], [-10.53, -8.7, 38.73], [-10.23, -1.43, 38.43], [-2.27, -2.31, 38.17], [-3.69, -0.29, 37.63], [-6.0, -1.19, 37.14], [-10.86, -10.07, 36.87], [-11.28, -5.4, 36.53], [-2.45, -3.27, 35.85], [-4.8, -4.38, 35.48], [-6.28, -2.52, 35.13], [-10.34, -8.7, 35.07], [-9.72, -1.37, 33.66], [-1.93, -2.5, 33.52], [-3.44, -0.59, 33.32], [-5.56, -1.54, 33.06], [-10.56, -10.35, 33.22], [-10.9, -6.19, 32.12], [-2.44, -4.61, 32.33], [-4.37, -6.15, 31.71], [-7.21, -5.4, 52.96], [-9.19, -6.46, 53.62], [-12.24, -10.08, 52.79], [-4.14, -10.37, 53.3], [-4.83, -8.64, 51.88], [-5.8, -4.04, 51.68], [-9.2, -7.66, 51.49], [-9.81, -3.07, 51.32], [-2.5, -6.05, 51.0], [-4.85, -7.13, 50.05], [-6.41, -5.44, 49.87], [-8.59, -6.24, 49.6], [-10.14, -4.24, 49.12], [-3.87, -10.6, 48.53], [-5.28, -8.67, 48.24], [-5.82, -4.21, 47.98], [-8.94, -7.52, 47.43], [-9.55, -3.09, 46.94], [-2.4, -6.58, 46.62], [-4.57, -7.39, 46.3], [-6.1, -5.44, 45.8], [-8.36, -6.41, 45.26], [-9.76, -4.48, 44.97], [-0.1, -0.02, 44.71], [-4.92, -8.67, 44.17], [-5.53, -4.24, 43.67], [-8.59, -7.72, 43.35], [-9.06, -3.2, 43.03], [-12.29, -6.58, 42.53], [-4.34, -7.56, 42.0], [-5.75, -5.62, 41.7], [-7.99, -6.5, 41.44], [-9.41, -4.48, 40.9], [-10.02, -0.05, 40.4], [-4.57, -8.87, 40.08], [-6.74, -9.68, 39.77], [-8.27, -7.73, 39.26], [-8.83, -3.37, 38.73], [-11.93, -6.77, 38.43], [-3.97, -7.65, 38.17], [-5.39, -5.62, 37.63], [-7.7, -6.53, 37.14], [-9.08, -4.67, 36.77], [-9.55, -0.34, 36.41], [-4.62, -9.38, 36.44], [-6.74, -10.0, 35.36], [-8.06, -7.96, 35.19], [-8.56, -3.36, 34.83], [-11.83, -6.67, 34.41], [-3.94, -7.62, 34.68], [-5.45, -6.0, 33.99], [-7.47, -6.67, 33.27], [-8.95, -4.58, 32.66], [-12.67, -10.2, 32.01], [-4.21, -8.69, 32.54], [-6.23, -9.67, 31.77]], "relaxed_positions_A": [[-9.36, -2.65, 6.86], [-7.65, -10.59, 7.07], [-9.36, -9.33, 8.19], [-7.65, -7.5, 7.89], [-9.36, -3.88, 8.49], [-7.65, -2.06, 8.57], [-9.36, -0.66, 9.65], [-7.65, -8.41, 9.74], [-9.36, -5.54, 10.98], [-7.65, -2.77, 11.16], [-9.36, -1.31, 12.16], [-7.66, -10.16, 12.2], [-9.36, -6.75, 12.62], [-7.66, -4.93, 12.67], [-9.36, -3.48, 13.69], [-7.66, -0.68, 13.85], [-9.36, -8.42, 15.06], [-7.66, -5.63, 15.22], [-9.36, -4.17, 16.24], [-7.66, -2.36, 16.29], [-9.36, -9.61, 16.7], [-7.66, -7.79, 16.75], [-9.36, -6.34, 17.77], [-7.66, -3.54, 17.93], [-9.36, -0.62, 19.14], [-7.66, -8.49, 19.31], [-9.36, -7.04, 20.32], [-7.66, -5.22, 20.37], [-9.36, -1.8, 20.79], [-7.66, -10.66, 20.84], [-9.36, -9.2, 21.85], [-7.66, -6.41, 22.02], [-9.36, -3.48, 23.23], [-7.66, -0.68, 23.39], [-9.36, -9.9, 24.41], [-7.66, -8.08, 24.46], [-9.36, -4.67, 24.87], [-7.66, -2.85, 24.92], [-9.36, -1.38, 25.93], [-7.66, -9.28, 26.1], [-9.38, -6.5, 27.53], [-7.67, -3.51, 27.41], [-9.36, -2.04, 28.48], [-7.65, -0.22, 28.58], [-9.28, -7.32, 29.41], [-7.62, -5.47, 28.96], [-9.31, -4.12, 30.06], [-7.64, -1.51, 30.16], [-5.95, -2.65, 6.86], [-4.25, -10.59, 7.07], [-5.95, -9.33, 8.19], [-4.25, -7.5, 7.89], [-5.95, -3.88, 8.49], [-4.25, -2.06, 8.57], [-5.95, -0.66, 9.65], [-4.25, -8.41, 9.74], [-5.96, -5.54, 10.98], [-4.25, -2.77, 11.16], [-5.96, -1.31, 12.16], [-4.25, -10.16, 12.2], [-5.96, -6.75, 12.62], [-4.25, -4.93, 12.67], [-5.96, -3.48, 13.69], [-4.25, -0.68, 13.85], [-5.96, -8.42, 15.06], [-4.25, -5.63, 15.22], [-5.96, -4.17, 16.24], [-4.25, -2.36, 16.29], [-5.96, -9.61, 16.7], [-4.25, -7.79, 16.75], [-5.96, -6.34, 17.77], [-4.25, -3.54, 17.93], [-5.96, -0.62, 19.14], [-4.25, -8.49, 19.31], [-5.96, -7.04, 20.32], [-4.25, -5.22, 20.37], [-5.96, -1.8, 20.79], [-4.25, -10.66, 20.84], [-5.96, -9.2, 21.85], [-4.25, -6.41, 22.02], [-5.96, -3.48, 23.23], [-4.25, -0.68, 23.39], [-5.96, -9.9, 24.41], [-4.25, -8.08, 24.46], [-5.96, -4.67, 24.87], [-4.25, -2.85, 24.92], [-5.96, -1.39, 25.92], [-4.25, -9.28, 26.1], [-5.92, -6.4, 27.42], [-4.25, -3.53, 27.46], [-5.96, -2.06, 28.45], [-4.25, -0.21, 28.53], [-6.02, -7.4, 29.21], [-4.29, -5.63, 29.1], [-6.0, -4.15, 30.04], [-4.28, -1.46, 30.14], [-2.55, -2.65, 6.86], [-11.06, -10.59, 7.07], [-12.76, -9.33, 8.19], [-11.05, -7.5, 7.89], [-2.55, -3.88, 8.49], [-0.85, -2.06, 8.57], [-2.55, -0.66, 9.65], [-11.05, -8.41, 9.74], [-2.55, -5.54, 10.98], [-11.06, -2.77, 11.16], [-2.55, -1.31, 12.16], [-11.06, -10.16, 12.2], [-2.55, -6.75, 12.62], [-11.06, -4.93, 12.67], [-2.55, -3.48, 13.69], [-0.85, -0.68, 13.85], [-12.76, -8.42, 15.06], [-11.06, -5.63, 15.22], [-2.55, -4.17, 16.24], [-0.85, -2.36, 16.29], [-12.76, -9.61, 16.7], [-11.06, -7.79, 16.75], [-2.55, -6.34, 17.77], [-11.06, -3.54, 17.93], [-2.55, -0.62, 19.14], [-11.06, -8.49, 19.31], [-2.55, -7.04, 20.32], [-11.06, -5.22, 20.37], [-2.55, -1.8, 20.79], [-11.06, -10.66, 20.84], [-12.76, -9.2, 21.85], [-11.06, -6.41, 22.02], [-2.55, -3.48, 23.23], [-0.85, -0.68, 23.39], [-12.76, -9.9, 24.41], [-11.06, -8.08, 24.46], [-2.55, -4.67, 24.87], [-11.06, -2.85, 24.92], [-2.55, -1.38, 25.93], [-11.06, -9.28, 26.1], [-2.55, -6.4, 27.52], [-11.05, -3.53, 27.47], [-2.55, -2.0, 28.45], [-0.83, -0.2, 28.59], [-2.5, -7.39, 29.31], [-11.01, -5.59, 29.12], [-2.57, -4.08, 29.95], [-0.87, -1.5, 30.16], [-5.54, -0.05, 52.96], [-7.51, -1.11, 53.61], [-10.57, -4.73, 52.78], [-2.47, -5.02, 53.29], [-3.15, -3.29, 51.87], [-7.53, -9.36, 51.68], [-7.53, -2.31, 51.49], [-11.54, -8.39, 51.31], [-0.82, -0.7, 51.0], [-3.17, -1.78, 50.05], [-4.73, -0.09, 49.87], [-6.91, -0.89, 49.6], [-11.87, -9.56, 49.11], [-2.2, -5.25, 48.53], [-3.6, -3.31, 48.23], [-7.55, -9.53, 47.97], [-7.27, -2.17, 47.43], [-11.28, -8.41, 46.93], [-0.73, -1.22, 46.61], [-2.9, -2.04, 46.3], [-4.43, -0.08, 45.79], [-6.69, -1.06, 45.26], [-11.49, -9.8, 44.96], [-1.83, -5.34, 44.7], [-3.25, -3.32, 44.16], [-7.26, -9.56, 43.67], [-6.92, -2.37, 43.34], [-10.79, -8.52, 43.03], [-10.61, -1.23, 42.53], [-2.67, -2.21, 41.99], [-4.07, -0.27, 41.7], [-6.31, -1.15, 41.44], [-11.14, -9.8, 40.89], [-11.75, -5.37, 40.4], [-2.9, -3.52, 40.08], [-5.07, -4.33, 39.76], [-6.6, -2.38, 39.26], [-10.56, -8.69, 38.72], [-10.26, -1.42, 38.43], [-2.3, -2.29, 38.17], [-3.72, -0.27, 37.62], [-6.03, -1.18, 37.13], [-10.89, -10.05, 36.87], [-11.31, -5.4, 36.5], [-2.42, -3.21, 35.85], [-4.79, -4.37, 35.48], [-6.29, -2.52, 35.14], [-10.36, -8.7, 35.03], [-9.72, -1.34, 33.68], [-1.95, -2.52, 33.51], [-3.45, -0.57, 33.33], [-5.56, -1.55, 33.06], [-10.57, -10.36, 33.22], [-10.85, -6.19, 32.06], [-2.44, -4.66, 32.37], [-4.37, -6.2, 31.7], [-7.24, -5.38, 52.96], [-9.21, -6.45, 53.61], [-12.27, -10.06, 52.78], [-4.17, -10.36, 53.29], [-4.85, -8.62, 51.87], [-5.83, -4.02, 51.68], [-9.23, -7.64, 51.49], [-9.84, -3.05, 51.31], [-2.52, -6.04, 51.0], [-4.88, -7.11, 50.05], [-6.44, -5.42, 49.87], [-8.61, -6.22, 49.6], [-10.17, -4.23, 49.11], [-3.9, -10.58, 48.53], [-5.3, -8.65, 48.23], [-5.85, -4.19, 47.97], [-8.97, -7.51, 47.43], [-9.58, -3.08, 46.93], [-2.43, -6.56, 46.61], [-4.6, -7.37, 46.3], [-6.13, -5.42, 45.79], [-8.39, -6.4, 45.26], [-9.79, -4.46, 44.96], [-0.13, -0.0, 44.7], [-4.95, -8.65, 44.16], [-5.56, -4.22, 43.67], [-8.62, -7.7, 43.34], [-9.09, -3.18, 43.03], [-12.32, -6.56, 42.53], [-4.37, -7.54, 41.99], [-5.77, -5.61, 41.7], [-8.02, -6.48, 41.44], [-9.44, -4.46, 40.89], [-10.05, -0.03, 40.4], [-4.6, -8.85, 40.08], [-6.77, -9.66, 39.76], [-8.3, -7.71, 39.26], [-8.86, -3.35, 38.72], [-11.96, -6.75, 38.43], [-4.0, -7.63, 38.17], [-5.42, -5.61, 37.62], [-7.73, -6.51, 37.13], [-9.11, -4.65, 36.77], [-9.56, -0.34, 36.39], [-4.63, -9.39, 36.45], [-6.76, -9.98, 35.35], [-8.07, -7.94, 35.19], [-8.56, -3.35, 34.81], [-11.8, -6.68, 34.36], [-3.92, -7.62, 34.68], [-5.46, -6.0, 34.03], [-7.47, -6.67, 33.26], [-8.89, -4.55, 32.62], [-12.67, -10.18, 32.01], [-4.21, -8.67, 32.55], [-6.21, -9.67, 31.75]], "largest_force_eV_per_A": 0.056}, "notes_on_the_results": {"warnings": ["The joined cell has rearranged, moving an atom of S in Ag₂ZnSnS₄ by 1.6 Å, and another search could end elsewhere."]}, "run_times": ["structure search with the learned potential PET-MAD and D3 (256 atoms): 746 s on 16 vCPUs (AMD EPYC).", "r²SCAN+rVV10 potentials and edges of a bulk crystal in our DFT code, 2 runs (8 atoms): 4 to 5 s each on 16 vCPUs (AMD EPYC).", "HSE06 band edges of a bulk crystal in our DFT code, 2 runs (8 atoms): 6 to 12 s each on 16 vCPUs (AMD EPYC).", "r²SCAN+rVV10 relaxation of a slab in our DFT code, 7 runs (112 to 256 atoms): 119 to 1,073 s each on 16 vCPUs (Intel Xeon).", "r²SCAN+rVV10 single point of a slab in our DFT code, 7 runs (112 to 256 atoms): 68 to 779 s each on 16 vCPUs (Intel Xeon)."]}